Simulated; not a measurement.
{"material": "Fm-3m MnSe(100) on I4mm BaSrTi₂O₆(110) [perovskite (100)]", "family": "junctions of semiconductors and insulators", "design": {"substrate": "BaSrTi2O6", "film": "MnSe", "fit": 1}, "method": "One abrupt interface between two stoichiometric slabs in vacuum, at 0 K, with the film strained to the substrate. Indices are on the axes of each space group's standard setting. Each crystal was relaxed beforehand in r²SCAN+rVV10 in VASP. The learned potential PET-MAD ranked its faces and endings, and with D3 chose the arrangement, and but for magnetic metals and some other magnets set the film's thinning and inner displacements and each slab's far face, which DFT holds as they are. r²SCAN+rVV10 in our DFT code (PAW, 480 eV, dipole correction) relaxed up to 6 Å on each side of the interface, and the same atoms of each slab alone, for up to three pairs of endings. The values are those of the pair with the highest work of separation less the cost of its two cuts, which is the potential's less what the bare slabs gain in DFT. Band edges are those of the unstrained bulk crystals in HSE06, plus any spin–orbit shift from r²SCAN in VASP, lined up by the atoms' potentials in each slab's middle, and followed to the interface along any field there.", "check_against_measurements": {"summary": "The valence offsets were compared with published measurements on 103 pairs, whatever face was measured, and the conduction offsets on 40, many of them derived from measured gaps. They were 0.91 and 0.93 eV off (root mean square). Half of the valence offsets were within 0.38 eV, but 19 missed by over 1 eV, and the worst by 3.9 eV. Sorted afterwards, those with a face that is said to be made neutral by a partly filled plane, or with a warning of a field, did no better than predicting no change, and those with a gap of over 6 eV were about 1.2 eV off. The work and the dipole are unchecked. About a fifth of the library was added after this comparison: most of its magnets, ordered alloys and semimetals, every crystal of over 24 atoms, and those with Pr, Nd or a noble gas.", "properties": {"valence offset": {"bar": "missed, with a mean error in a change of 0.92 eV, against a bar of 0.35 and 1.76 for predicting no change", "least_change_taken_as_resolved": "0.95 eV"}, "conduction offset": {"bar": "missed, with a mean error in a change of 0.70 eV, against a bar of 0.35 and 1.42 for predicting no change", "least_change_taken_as_resolved": "0.95 eV"}}}, "known_limit": "Our DFT code often warns that a k-mesh, which is shifted off Γ, lacks the crystal's symmetry. For 107 bulk crystals with that warning, the HSE06 gaps were within 0.1 eV of VASP's. Its effect on the slabs is untested.", "warnings": ["HSE06 can miss a magnet's gap by over 1 eV. It makes those of iron(III)'s and chromium(III)'s oxides too wide, and those of manganese(II)'s compounds too narrow.", "BaSrTi₂O₆ is a small ordered cell, which stands for a crystal whose mixed atoms are usually disordered. Its gap and band edges may differ from a random one's by a few tenths of an eV.", "Nothing tests how far the two crystals would react in time, or whether this interface could be grown. Other faces, endings or oxygen contents can give very different values."], "caution": "Some of these results are doubtful; see the notes after them.", "substrate": {"formula": "BaSrTi2O6", "space_group": "I4mm", "lattice_lengths_A": [5.577, 5.577, 7.928], "face": "(110)", "cells_in_the_ending": 1, "outer_planes_before_relaxing": "Ti₂O₄, BaSrO₂ at 2.0 Å", "on_the_relaxed_bare_face": "each element's outermost atom lies at a depth of 0.0 Å for O, 0.1 Å for Ti, 1.8 Å for Sr and 1.9 Å for Ba", "hse06_gap_eV": 3.31, "r2scan_rvv10_gap_without_spin_orbit_coupling_eV": 2.23, "spin_orbit_coupling_included": true, "bare_ionisation_energy_eV": 7.29, "bare_electron_affinity_eV": 3.99}, "film": {"formula": "MnSe", "space_group": "Fm-3m", "lattice_lengths_A": [5.398, 5.398, 5.398], "face": "(100)", "cells_in_the_ending": 1, "outer_planes_before_relaxing": "Mn₂Se₂, Mn₂Se₂ at 2.7 Å", "on_the_relaxed_bare_face": "each element's outermost atom lies at a depth of 0.0 Å for Se and 0.2 Å for Mn", "space_group_note": "The group is that without the spins. The cell was relaxed in a magnetic order of lower symmetry.", "note": "The lattice lengths are the unstrained crystal's, and the bare levels the strained film's.", "hse06_gap_eV": 2.2, "r2scan_rvv10_gap_without_spin_orbit_coupling_eV": 1.45, "spin_orbit_coupling_included": true, "bare_ionisation_energy_eV": 4.92, "bare_electron_affinity_eV": 2.72}, "fit": "2 cells of MnSe(100) on 2 of BaSrTi₂O₆(110), with [01-1] along [1-10], in 62.5 Å² and 172 atoms; the film is strained by +3.8% and +3.4% in the plane and −1.7% along its normal", "values": {"valence_offset_eV": 3.05, "conduction_offset_eV": 1.94, "work_of_separation_J_per_m2": 1.13, "shortest_distance_across_A": 2.14, "interface_dipole_eV": 0.67, "alignment": "staggered (type II), with the lower conduction edge in BaSrTi₂O₆ and the higher valence edge in MnSe"}, "standard_errors": {"valence_offset_eV": 0.2, "conduction_offset_eV": 0.2, "interface_dipole_eV": 0.2}, "definitions": {"valence_offset_eV": "The film's valence edge less the substrate's.", "conduction_offset_eV": "The film's conduction edge less the substrate's.", "work_of_separation_J_per_m2": "The energy to part the interface into two relaxed slabs, with the film still strained.", "shortest_distance_across_A": "The shortest distance between an atom of the substrate and one of the film.", "interface_dipole_eV": "How far joining raises the film's levels against the substrate's, from where a common vacuum level puts them.", "standard_errors": "Rough allowances for tied endings, a field in a slab, charge in r²SCAN's bands or a semimetal's gap on the k-mesh. They aren't statistical, and leave out the method's own error."}, "search": ["the learned potential PET-MAD, with D3's dispersion, relaxed 32 placings of 2 pairs of endings, and has a work of separation of 1.27 J/m² for this one", "BaSrTi₂O₆ ends, before relaxing and in one cell of its face, in Ti₂O₄, BaSrO₂ at 2.0 Å", "MnSe ends, before relaxing and in one cell of its face, in Mn₂Se₂, Mn₂Se₂ at 2.7 Å", "BaSrTi₂O₆'s indices are on its ordered cell's axes, and its (110) is the (100) face of its parent perovskite", "the potential has no spin, and was given Mg in place of Mn"], "other_endings": ["in the same DFT with BaSrTi₂O₆ ending in BaSrO₂, Ti₂O₄ at 2.0 Å, which ranks 0.22 J/m² behind: valence offset +2.68 eV, conduction offset +1.58 eV, dipole +3.42 eV and work of separation 0.92 J/m², with a bare ionisation energy of 4.18 eV for BaSrTi₂O₆ and Mn–O nearest across (its joined cell's furthest atom, of Sr, moved 0.30 Å; less sure, for charge in r²SCAN's own bands)"], "bonding": "shortest distance across 2.14 Å (Mn–O, the film's atom first); contacts within 1.17 times their covalent radii and 0.7 Å of both atoms' shortest: Mn–O 8.0 per nm² at 2.14–2.21 Å, Se–Ti 6.4 per nm² at 2.61–2.64 Å", "magnetism": ["bulk MnSe is antiferromagnetic, with 4.4 µB on Mn, which came lowest from 3 collinear starts in VASP's r²SCAN before it was relaxed, by 59 meV for each magnetic atom; longer and non-collinear orders weren't tried, and the real crystal's may differ", "in our DFT code's spheres, which differ from VASP's, its magnetic atoms nearest the interface have 4.1 µB on Mn, against 4.4 µB on Mn at the bare face; inside the slab they have 4.3 to 4.4 µB on Mn", "MnSe's cells are counted as magnetic ones, and its slab's moments needn't cancel", "MnSe's spin–orbit shifts are for one arbitrary direction of its spins", "with spins started as in the bulk, the joined cell has 0.0 µB, and its parts 0.0"], "moments_of_the_structures_atoms_bohr_magnetons": [0.0, 0.0, -0.0, -0.0, -0.0, 0.0, -0.0, -0.0, -0.0, -0.0, 0.0, 0.0, -0.0, 0.0, 0.0, -0.0, 0.0, 0.0, -0.0, 0.0, -0.0, 0.0, 0.0, -0.0, -0.0, -0.0, -0.0, -0.0, 0.0, -0.0, -0.0, 0.0, -0.0, 0.0, -0.0, -0.0, -0.0, 0.0, -0.0, -0.0, -0.0, 0.0, 0.0, 0.0, -0.02, 0.01, -0.02, 0.0, -0.0, -0.02, 0.0, 0.0, -0.0, -0.0, -0.0, -0.0, 0.0, -0.0, -0.0, -0.0, -0.0, -0.0, 0.0, -0.0, 0.0, 0.0, -0.0, -0.0, 0.0, 0.0, -0.0, -0.0, -0.0, 0.0, 0.0, -0.0, -0.0, 0.0, -0.0, 0.0, -0.0, 0.0, 0.0, -0.0, 0.0, -0.0, -0.0, -0.0, 0.0, 0.0, -0.0, 0.0, 0.0, -0.0, 0.01, -0.01, 0.01, 0.03, -0.03, 0.02, 4.39, 0.01, -4.39, -0.01, 4.42, -0.01, -4.42, 0.01, 4.37, 0.0, -4.37, -0.0, 4.37, -0.0, -4.37, 0.0, 4.37, -0.0, -4.37, 0.0, 4.37, -0.0, -4.37, 0.0, 4.36, 0.0, -4.37, -0.0, 4.37, -0.01, -4.37, 0.01, 4.12, 0.0, -4.32, 0.01, 4.39, 0.01, -4.39, -0.01, 4.42, -0.01, -4.42, 0.01, 4.37, 0.0, -4.37, -0.0, 4.37, -0.0, -4.37, 0.0, 4.37, -0.0, -4.37, 0.0, 4.37, -0.0, -4.37, 0.0, 4.35, 0.0, -4.34, -0.0, 4.37, 0.02, -4.37, -0.02, 4.31, -0.0, -4.14, 0.01], "structure": {"cell_A": [[5.563, 5.591, 0.0], [-5.62, 5.591, 0.0], [0.0, 0.0, 56.0]], "symbols": "Ba Sr O O O Ti Ti O O O Ba Sr O O O Ti Ti O O O Ba Sr O O O Ti Ti O O O Ba Sr O O O Ti Ti O O O Ba Sr O O O Ti Ti O O O Ba Sr O O O Ti Ti O O O Ba Sr O O O Ti Ti O O O Ba Sr O O O Ti Ti O O O Ba Sr O O O Ti Ti O O O Ba Sr O O O Ti Ti O O O Mn Se Mn Se Mn Se Mn Se Mn Se Mn Se Mn Se Mn Se Mn Se Mn Se Mn Se Mn Se Mn Se Mn Se Mn Se Mn Se Mn Se Mn Se Mn Se Mn Se Mn Se Mn Se Mn Se Mn Se Mn Se Mn Se Mn Se Mn Se Mn Se Mn Se Mn Se Mn Se Mn Se Mn Se Mn Se Mn Se", "substrate_atoms": 100, "positions_from_the_learned_potential_A": [[2.77, 2.82, 7.12], [-0.03, 5.6, 7.4], [-2.9, 5.63, 7.13], [-0.08, 8.46, 7.13], [1.34, 4.23, 9.07], [2.76, 5.6, 9.02], [-0.01, 2.8, 9.02], [4.12, 4.24, 9.05], [1.35, 1.45, 9.05], [-1.47, 7.03, 9.03], [-0.05, 5.61, 11.08], [2.78, 2.81, 11.08], [-0.11, 8.43, 11.05], [-2.87, 5.65, 11.05], [-1.49, 7.04, 13.0], [-0.01, 2.79, 13.01], [2.77, 5.59, 13.01], [1.33, 1.46, 13.01], [4.11, 4.25, 13.01], [1.32, 4.25, 13.01], [2.76, 2.82, 14.98], [-0.04, 5.6, 14.98], [-2.88, 5.64, 14.98], [-0.09, 8.44, 14.98], [1.32, 4.25, 16.95], [2.77, 5.59, 16.95], [-0.01, 2.79, 16.95], [4.11, 4.25, 16.95], [1.33, 1.46, 16.95], [-1.49, 7.04, 16.96], [-0.05, 5.62, 18.92], [2.77, 2.8, 18.92], [-0.1, 8.44, 18.92], [-2.87, 5.65, 18.92], [-1.51, 7.05, 20.87], [0.01, 2.82, 20.87], [2.79, 5.62, 20.86], [1.31, 1.44, 20.91], [4.12, 4.27, 20.93], [1.33, 4.21, 20.87], [2.78, 2.83, 22.82], [-0.03, 5.62, 22.78], [-2.85, 5.64, 22.88], [-0.08, 8.32, 22.88], [0.99, 4.49, 24.87], [2.9, 5.64, 24.78], [0.1, 2.83, 24.83], [4.03, 4.17, 24.7], [1.45, 1.63, 24.78], [-1.22, 6.69, 24.87], [-2.82, 2.82, 7.12], [0.0, 0.01, 7.4], [2.69, 5.63, 7.13], [-0.05, 2.87, 7.13], [1.31, 9.82, 9.07], [-2.83, 5.6, 9.02], [-0.04, 8.4, 9.02], [-1.47, 4.24, 9.05], [1.32, 7.04, 9.05], [4.12, 7.03, 9.03], [-0.02, 0.02, 11.08], [-2.81, 2.81, 11.08], [-0.08, 2.84, 11.05], [2.72, 5.65, 11.05], [-1.46, 1.45, 13.0], [-0.04, 8.39, 13.01], [-2.82, 5.59, 13.01], [1.3, 7.05, 13.01], [-1.48, 4.25, 13.01], [1.29, 9.84, 13.01], [-2.83, 2.82, 14.98], [5.56, 5.6, 14.98], [2.71, 5.64, 14.98], [-0.06, 2.85, 14.98], [1.29, 9.84, 16.95], [-2.82, 5.59, 16.95], [-0.04, 8.39, 16.95], [-1.48, 4.25, 16.95], [1.3, 7.05, 16.95], [-1.46, 1.45, 16.96], [5.54, 5.62, 18.92], [2.75, 8.39, 18.92], [-0.07, 2.84, 18.92], [2.72, 5.65, 18.92], [4.08, 7.03, 20.9], [-0.02, 8.4, 20.86], [-2.81, 5.61, 20.86], [1.29, 7.04, 20.86], [-1.48, 4.26, 20.88], [1.29, 9.82, 20.92], [-2.83, 2.83, 22.84], [0.04, 0.1, 22.85], [2.6, 5.65, 22.88], [-0.07, 2.88, 22.87], [1.12, 9.94, 24.72], [-2.72, 5.62, 24.83], [-0.03, 8.59, 24.79], [-1.77, 4.02, 24.96], [1.5, 7.27, 25.12], [4.18, 6.91, 24.75], [2.51, 8.29, 48.68], [-3.07, 5.49, 48.88], [-0.27, 5.49, 48.68], [-0.29, 8.28, 48.88], [-3.07, 5.49, 46.18], [-0.28, 5.48, 46.08], [-0.29, 8.29, 46.18], [2.5, 8.28, 46.08], [-0.28, 5.49, 43.43], [-0.3, 8.28, 43.43], [2.5, 8.28, 43.43], [-3.08, 5.49, 43.43], [-0.29, 8.29, 40.78], [2.5, 8.29, 40.78], [-3.07, 5.49, 40.78], [-0.28, 5.49, 40.78], [2.51, 8.29, 38.12], [-3.07, 5.49, 38.12], [-0.27, 5.49, 38.12], [-0.29, 8.29, 38.12], [-3.07, 5.5, 35.47], [-0.27, 5.5, 35.47], [-0.28, 8.29, 35.47], [2.51, 8.29, 35.47], [-0.27, 5.5, 32.81], [-0.28, 8.3, 32.81], [2.51, 8.3, 32.81], [-3.06, 5.5, 32.81], [-0.2, 8.25, 30.11], [2.52, 8.3, 30.15], [-2.97, 5.45, 30.11], [-0.25, 5.51, 30.15], [-2.76, 2.83, 26.31], [-3.2, 5.49, 27.4], [2.52, 2.65, 27.57], [-0.41, 8.34, 27.4], [5.32, 5.5, 48.68], [-0.26, 2.69, 48.88], [2.54, 2.7, 48.68], [2.52, 5.49, 48.88], [-0.26, 2.69, 46.18], [2.53, 2.69, 46.08], [2.52, 5.49, 46.18], [5.31, 5.48, 46.08], [2.53, 2.69, 43.43], [2.52, 5.49, 43.43], [5.31, 5.49, 43.43], [-0.27, 2.69, 43.43], [2.52, 5.49, 40.78], [5.31, 5.49, 40.78], [-0.26, 2.69, 40.78], [2.53, 2.69, 40.78], [5.32, 5.49, 38.12], [-0.26, 2.7, 38.12], [2.54, 2.7, 38.12], [2.52, 5.49, 38.12], [-0.26, 2.7, 35.47], [2.54, 2.7, 35.47], [2.53, 5.5, 35.47], [5.32, 5.5, 35.47], [2.54, 2.7, 32.81], [2.53, 5.5, 32.81], [5.32, 5.5, 32.81], [-0.25, 2.7, 32.81], [2.49, 5.58, 30.12], [5.31, 5.48, 30.18], [-0.3, 2.79, 30.12], [2.52, 2.68, 30.16], [5.34, 5.51, 27.6], [-0.26, 2.62, 27.42], [0.26, 5.96, 26.17], [2.62, 5.39, 27.41]], "relaxed_positions_A": [[2.77, 2.82, 7.12], [-0.03, 5.6, 7.4], [-2.9, 5.63, 7.13], [-0.08, 8.46, 7.13], [1.34, 4.23, 9.07], [2.76, 5.6, 9.02], [-0.01, 2.8, 9.02], [4.12, 4.24, 9.05], [1.35, 1.45, 9.05], [-1.47, 7.03, 9.03], [-0.05, 5.61, 11.08], [2.78, 2.81, 11.08], [-0.11, 8.43, 11.05], [-2.87, 5.65, 11.05], [-1.49, 7.04, 13.0], [-0.01, 2.79, 13.01], [2.77, 5.59, 13.01], [1.33, 1.46, 13.01], [4.11, 4.25, 13.01], [1.32, 4.25, 13.01], [2.76, 2.82, 14.98], [-0.04, 5.6, 14.98], [-2.88, 5.64, 14.98], [-0.09, 8.44, 14.98], [1.32, 4.25, 16.95], [2.77, 5.59, 16.95], [-0.01, 2.79, 16.95], [4.11, 4.25, 16.95], [1.33, 1.46, 16.95], [-1.49, 7.04, 16.96], [-0.05, 5.62, 18.92], [2.77, 2.8, 18.92], [-0.1, 8.44, 18.92], [-2.87, 5.65, 18.92], [-1.51, 7.04, 20.87], [0.01, 2.82, 20.89], [2.79, 5.61, 20.89], [1.31, 1.44, 20.91], [4.12, 4.27, 20.93], [1.33, 4.21, 20.87], [2.78, 2.83, 22.85], [-0.03, 5.62, 22.8], [-2.86, 5.63, 22.87], [-0.09, 8.33, 22.87], [1.02, 4.46, 24.86], [2.89, 5.63, 24.79], [0.09, 2.82, 24.83], [4.04, 4.18, 24.7], [1.43, 1.6, 24.77], [-1.25, 6.72, 24.85], [-2.82, 2.82, 7.12], [0.0, 0.01, 7.4], [2.69, 5.63, 7.13], [-0.05, 2.87, 7.13], [1.31, 9.82, 9.07], [-2.83, 5.6, 9.02], [-0.04, 8.4, 9.02], [-1.47, 4.24, 9.05], [1.32, 7.04, 9.05], [4.12, 7.03, 9.03], [-0.02, 0.02, 11.08], [-2.81, 2.81, 11.08], [-0.08, 2.84, 11.05], [2.72, 5.65, 11.05], [-1.46, 1.45, 13.0], [-0.04, 8.39, 13.01], [-2.82, 5.59, 13.01], [1.3, 7.05, 13.01], [-1.48, 4.25, 13.01], [1.29, 9.84, 13.01], [-2.83, 2.82, 14.98], [5.56, 5.6, 14.98], [2.71, 5.64, 14.98], [-0.06, 2.85, 14.98], [1.29, 9.84, 16.95], [-2.82, 5.59, 16.95], [-0.04, 8.39, 16.95], [-1.48, 4.25, 16.95], [1.3, 7.05, 16.95], [-1.46, 1.45, 16.96], [5.54, 5.62, 18.92], [2.75, 8.39, 18.92], [-0.07, 2.84, 18.92], [2.72, 5.65, 18.92], [4.08, 7.03, 20.9], [-0.01, 8.4, 20.89], [-2.8, 5.61, 20.89], [1.29, 7.04, 20.86], [-1.48, 4.26, 20.88], [1.29, 9.81, 20.91], [-2.83, 2.83, 22.86], [0.04, 0.09, 22.88], [2.6, 5.65, 22.87], [-0.08, 2.89, 22.86], [1.14, 9.93, 24.73], [-2.75, 5.63, 24.84], [-0.02, 8.58, 24.8], [-1.74, 4.05, 24.96], [1.48, 7.26, 25.08], [4.18, 6.92, 24.74], [2.5, 8.28, 48.62], [-3.08, 5.48, 48.82], [-0.28, 5.49, 48.62], [-0.3, 8.28, 48.82], [-3.08, 5.48, 46.11], [-0.29, 5.48, 46.02], [-0.3, 8.28, 46.11], [2.5, 8.27, 46.02], [-0.29, 5.48, 43.36], [-0.3, 8.28, 43.36], [2.49, 8.28, 43.36], [-3.08, 5.48, 43.36], [-0.3, 8.28, 40.71], [2.5, 8.28, 40.71], [-3.08, 5.48, 40.71], [-0.28, 5.48, 40.71], [2.5, 8.28, 38.05], [-3.08, 5.49, 38.05], [-0.28, 5.49, 38.05], [-0.29, 8.28, 38.05], [-3.07, 5.49, 35.4], [-0.28, 5.49, 35.4], [-0.29, 8.29, 35.4], [2.5, 8.29, 35.4], [-0.27, 5.49, 32.75], [-0.29, 8.29, 32.75], [2.51, 8.29, 32.75], [-3.07, 5.49, 32.75], [-0.2, 8.25, 30.11], [2.52, 8.3, 30.1], [-2.97, 5.44, 30.11], [-0.25, 5.51, 30.11], [-2.76, 2.84, 26.4], [-3.17, 5.53, 27.42], [2.54, 2.66, 27.58], [-0.39, 8.37, 27.41], [5.31, 5.49, 48.62], [-0.27, 2.68, 48.82], [2.53, 2.69, 48.62], [2.51, 5.48, 48.82], [-0.27, 2.69, 46.11], [2.52, 2.68, 46.02], [2.51, 5.48, 46.11], [5.31, 5.48, 46.02], [2.52, 2.68, 43.36], [2.51, 5.48, 43.36], [5.3, 5.48, 43.36], [-0.27, 2.68, 43.36], [2.51, 5.48, 40.71], [5.31, 5.48, 40.71], [-0.27, 2.69, 40.71], [2.53, 2.69, 40.71], [5.31, 5.49, 38.05], [-0.27, 2.69, 38.05], [2.53, 2.69, 38.05], [2.52, 5.49, 38.05], [-0.26, 2.7, 35.4], [2.53, 2.7, 35.4], [2.52, 5.49, 35.4], [5.31, 5.49, 35.4], [2.54, 2.7, 32.75], [2.52, 5.49, 32.75], [5.32, 5.49, 32.75], [-0.26, 2.7, 32.75], [2.48, 5.58, 30.12], [5.31, 5.49, 30.14], [-0.31, 2.8, 30.12], [2.52, 2.7, 30.12], [5.37, 5.53, 27.6], [-0.24, 2.63, 27.42], [0.21, 5.91, 26.27], [2.63, 5.41, 27.41]], "largest_force_eV_per_A": 0.04}, "notes_on_the_results": {"warnings": ["The slab of BaSrTi₂O₆ carries a field, by which its levels are put 0.15 eV lower at the interface than in its middle. The values are less sure for that.", "In r²SCAN's narrower gaps the two crystals' bands overlap, so charge that passes between them may make the offsets too small.", "The joined cell has rearranged, moving an atom of Mn in MnSe by 1.3 Å, and another search could end elsewhere.", "The crystals have begun to react or mix, and the values include that. These atoms have lost at least half of their shortest bonds to their own crystal, and are bonded to the other: 1 Mn of MnSe (from Se to O)."]}, "run_times": ["structure search with the learned potential PET-MAD and D3 (172 atoms): 550 s on 16 vCPUs (AMD EPYC).", "r²SCAN+rVV10 potentials and edges of a bulk crystal in our DFT code, 2 runs (4 to 10 atoms): 10 s each on 16 vCPUs (AMD EPYC).", "HSE06 band edges of a bulk crystal in our DFT code, 2 runs (4 to 10 atoms): 11 to 18 s each on 16 vCPUs (AMD EPYC).", "r²SCAN+rVV10 relaxation of a slab in our DFT code, 5 runs (72 to 172 atoms): 93 to 2,060 s each on 16 vCPUs (Intel Xeon).", "r²SCAN+rVV10 single point of a slab in our DFT code, 2 runs (172 atoms): 914 to 1,045 s each on 60 vCPUs (Intel Xeon).", "r²SCAN+rVV10 single point of a slab in our DFT code, 3 runs (72 to 100 atoms): 152 to 351 s each on 16 vCPUs (Intel Xeon)."]}